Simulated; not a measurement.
{"series": "Adsorption of the chlorosilanes on bare rutile TiO₂(110)", "what_changes": "the number of Cl", "about": "These values are gathered from the members' own records, and the series may have further members that aren't given here. A pair of members is compared in the methods that have both. The methods disagree on it if two put it in opposite orders, each by more than any stated margin, and it's otherwise too close to tell if one is within that margin. Signs are counted likewise. A percentage is null where the mean size is within the margin. Agreement between methods doesn't show that they're right.", "quantities": [{"quantity": "adsorption energy, in eV", "methods_and_checks": ["Plane-wave PAW DFT, with one adsorbate in a periodic slab's cell. A learned potential proposed the poses, r²SCAN+rVV10 relaxed the best, and the other functionals took its lowest structure, which they relaxed again on metals and left as it was elsewhere, so another form may be lower in them. Each value is for the lowest structure found in which the adsorbate stays whole, counted from the clean slab and the free adsorbate, and is negative for binding. A member that reacted in every start, or in effect in its lowest structure, is missing. Reactions weren't searched for and no barrier was calculated, so a member with no remark on a lower product may be only metastable too. Members can also differ in their cell, as each one's coverage shows, and unlike surfaces in their slab's thickness and in how fully they're ended."], "members": [{"member": "SiH4", "note": "0.9 per nm²; H partly bonded to the surface's Ti at 2.39 Å; the search also met a lower product of a reaction, at -1.47 eV in r²SCAN+rVV10; that product may have a partly filled band, so its energy may depend more than usual on the coverage; its class is unchecked against measurements; its own record has a doubt", "r²SCAN+rVV10": -0.48, "rev-vdW-DF2": -0.4, "RPBE-D3": -0.44, "HSE06-D3": -0.57, "ωB97M-V": -0.51}, {"member": "SiH2Cl2", "note": "0.9 per nm²; Cl bonded to the surface's Ti at 2.89 Å; the search also met a lower product of a reaction, at -1.82 eV in r²SCAN+rVV10; that product may have a partly filled band, so its energy may depend more than usual on the coverage; its class is unchecked against measurements; its own record has a doubt", "r²SCAN+rVV10": -0.83, "rev-vdW-DF2": -0.69, "RPBE-D3": -0.65, "HSE06-D3": -0.99, "ωB97M-V": -0.9}, {"member": "SiHCl3", "note": "0.9 per nm²; Cl bonded to the surface's Ti at 2.90 Å; the search also met a lower product of a reaction, at -2.07 eV in r²SCAN+rVV10; its class is unchecked against measurements", "r²SCAN+rVV10": -0.82, "rev-vdW-DF2": -0.67, "RPBE-D3": -0.66, "HSE06-D3": -0.99, "ωB97M-V": -0.89}, {"member": "SiCl4", "note": "0.9 per nm²; Cl bonded to the surface's Ti at 2.95 Å; the search also met a lower product of a reaction, at -2.05 eV in r²SCAN+rVV10; its class is unchecked against measurements", "r²SCAN+rVV10": -0.73, "rev-vdW-DF2": -0.58, "RPBE-D3": -0.57, "HSE06-D3": -0.93, "ωB97M-V": -0.79}], "agreement": {"margin": 0.05, "all methods": {"on_each_member's_sign": {"agree": 4, "disagree": 0}, "on_each_pair's_order": {"agree": 5, "disagree": 0, "too_close_to_tell": 1}}, "rev-vdW-DF2 against r²SCAN+rVV10": {"on_each_member's_sign": {"agree": 4, "disagree": 0}, "on_each_pair's_order": {"agree": 5, "disagree": 0, "too_close_to_tell": 1}, "mean_difference": 0.13, "mean_absolute_difference_as_percent_of_the_mean_size": 18.2, "mean_absolute_difference_in_changes_between_members_as_percent_of_their_mean_size": 19.3}, "RPBE-D3 against r²SCAN+rVV10": {"on_each_member's_sign": {"agree": 4, "disagree": 0}, "on_each_pair's_order": {"agree": 5, "disagree": 0, "too_close_to_tell": 1}, "mean_difference": 0.135, "mean_absolute_difference_as_percent_of_the_mean_size": 18.9, "mean_absolute_difference_in_changes_between_members_as_percent_of_their_mean_size": 36.8}, "HSE06-D3 against r²SCAN+rVV10": {"on_each_member's_sign": {"agree": 4, "disagree": 0}, "on_each_pair's_order": {"agree": 5, "disagree": 0, "too_close_to_tell": 1}, "mean_difference": -0.155, "mean_absolute_difference_as_percent_of_the_mean_size": 21.7, "mean_absolute_difference_in_changes_between_members_as_percent_of_their_mean_size": 29.8}, "ωB97M-V against r²SCAN+rVV10": {"on_each_member's_sign": {"agree": 4, "disagree": 0}, "on_each_pair's_order": {"agree": 5, "disagree": 0, "too_close_to_tell": 1}, "mean_difference": -0.0575, "mean_absolute_difference_as_percent_of_the_mean_size": 8.0, "mean_absolute_difference_in_changes_between_members_as_percent_of_their_mean_size": 11.4}}}]}